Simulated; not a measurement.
{"formula": "Fr2AgF4", "space_group": "Cmce", "property": "effective masses", "method": {"name": "r²SCAN without spin–orbit coupling or phonons, as the bare bands' conductivity masses, averaged over each edge's carriers at 300 K", "program": "The DFT code and BoltzTraP2 26.3.1", "known_error": "We have no test on magnets, whose masses depend strongly on the functional."}, "notes": ["A carrier's mass is the harmonic mean over directions.", "The distance to the next band is the least at one k-point, among the states within 0.1 eV of the edge.", "A density-of-states mass is that of one band with both spins which would hold as many carriers.", "The moments are held in their order, which a real crystal may have lost at 300 K. Another order, even of nearly the same energy, can halve or double a heavy mass.", "Values are capped at 50 mₑ. A heavier mass is only rough, and the interpolation's noise can make it far too light.", "Coordinates of k are in the reciprocal axes of the conventional cell.", "The remaining notes are on the crystal's structure and ground state.", "Nearly all the compounds of Fr from which the hull is built are copies of like elements' compounds, so a missing competing phase is likelier than usual.", "r²SCAN can choose the wrong magnetic order, or give one to a crystal that really has none."], "caution": "Some of these results are doubtful; see the notes after them.", "values": {"electron_mass_mₑ": 2.9, "electron_masses_by_direction_mₑ": {"along c": 2.0, "along b": 2.0, "along a": 31}, "electron_density_of_states_mass_mₑ": 8.4, "effective_density_of_conduction_states_at_300_K_per_cm3": 6.1e+20, "conduction_bottom_at": "zone-boundary point k = (1, 0, 0.5)", "distance_to_the_next_conduction_band_of_its_spin_eV": 0.0, "distance_to_the_conduction_bottom_of_the_other_spin_eV": 2.99, "hole_mass_mₑ": 1.5, "hole_masses_by_direction_mₑ": {"along b": 1.0, "along c": 1.0, "along a": "over 50"}, "hole_density_of_states_mass_mₑ": 1.8, "effective_density_of_valence_states_at_300_K_per_cm3": 5.9e+19, "valence_top_at": "Γ", "distance_to_the_next_valence_band_of_its_spin_eV": 0.18, "distance_to_the_valence_top_of_the_other_spin_eV": 0.53}, "structure": {"cell": {"a": 14.652, "b": 6.524, "c": 6.524}, "sites": [["Fr", "8d", 0.3562, 0, 0], ["Ag", "4a", 0, 0, 0], ["F", "8d", 0.1452, 0, 0], ["F", "8f", 0, 0.2285, 0.2285]], "relaxed_in": "r²SCAN", "starting_structure": "a guess, made by putting other elements into another crystal's structure, with its cell estimated from like compounds, by learned potentials and a fit to DFT's volumes"}, "ground_state": {"method": "r²SCAN", "program": "dft", "energy_above_hull_meV_per_atom": 0, "magnetic_order": "ferromagnetic", "kind_of_order_is_decided_in_this_method": false}, "notes_on_the_results": {"notes": ["Two bands of one spin meet at the conduction bottom, to within 5 meV.", "Holes, whose edge lies at Γ: 1.03 mₑ along b, 1.03 along c and 150 along a, with a harmonic mean of 1.53. Their density-of-states mass, that of one band with both spins which would hold as many carriers as all their valleys do, is 1.76 mₑ. At the edge's own wavevector, the next band of its spin lies 0.26 eV lower. Among the states within 0.1 eV of the edge, that vertical distance falls to about 0.18 eV. The other spin's edge lies about 0.53 eV lower.", "The gap of these bands, 0.85 eV, is well under HSE06's, 2.51, so their edges may be other states than the real ones, or have other shapes.", "The remaining notes are on the crystal's structure and ground state.", "The magnetic order is undecided, since the lowest states are too close to rank with confidence.", "Without a U, the gap in r²SCAN of a compound with moments on an open d shell can be several times too narrow."]}, "run_times": {"this_property": ["r²SCAN single point with band energies, 7 runs (14 atoms, 128 k-points, spin-polarised): from 46 s (bands at 36 k-points) to 2.3 min (bands at 320 k-points) on 16 vCPUs (Intel Xeon), summing to 11 min.", "BoltzTraP2, band interpolation and Boltzmann transport (14 atoms, 4 bands, 558 irreducible k-points): 13 s on 4 vCPUs (Intel Xeon).", "Together these used 3.0 vCPU-hours."]}}